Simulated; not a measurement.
{"formula": "BaSr4", "space_group": "C2/m", "property": "orbital make-up of the electronic states", "method": {"name": "r²SCAN, with Löwdin's projections of the states", "program": "our DFT code", "known_error": "In our tests on 61 crystals, our DFT code and VASP agreed within 0.05 eV on a centre and 1 point on a share nine times in ten, but another choice of orbitals often changes a share by 10 to 60% of itself, and typically moves a centre by 0.1 eV, or by 0.3 for an early metal's d and 0.7 for a metal's p."}, "notes": ["Our DFT code projects the states on free atoms' orbitals, made orthogonal by Löwdin's method, and our own script averages over energy, so counts and shares are approximate."], "caution": "The crystal's structure or ground state is in some doubt; see the notes after the results.", "structure": {"cell": {"a": 11.922, "b": 6.93, "c": 8.066, "beta": 119.09}, "sites": [["Ba", "2a", 0, 0, 0], ["Sr", "4i", 0.2015, 0, 0.6038], ["Sr", "4i", 0.4017, 0, 0.2057]], "relaxed_in": "r²SCAN", "starting_structure": "a guess, made by putting other elements into another crystal's structure, and relaxing or resizing it with learned potentials"}, "values": {"filled_shells": null, "shares_at_the_fermi_level_percent": null}, "ground_state": {"method": "r²SCAN", "program": "our DFT code", "energy_above_hull_meV_per_atom": 0, "magnetic_order": "none", "kind_of_order_is_decided_in_this_method": false}, "notes_on_the_results": {"notes": ["A run for this analysis departs from the ground state's: the energy differs by over 25 meV per atom. So one of the two isn't converged, or they are in different states. For that reason its figures, which follow, don't count as the crystal's values. Filled states per atom, of the shells that this analysis covers, with their centre, and in brackets their mean energies around the 10% and the 90% mark: Ba 5p, 6.0 electrons at −14.65 eV (−14.67 to −14.63). Energies are from the Fermi level, and states are counted down to −17 eV. A shell may have gaps between its marks, and a little weight in a distant band can pull either one far out.", "A run for this analysis departs from the ground state's: the energy differs by over 25 meV per atom. So one of the two isn't converged, or they are in different states. For that reason its figures, which follow, don't count as the crystal's values. States at the Fermi level, per eV and per atom of each element: Ba 5d 0.735 and Sr 4d 0.437. So the states there are 26% Ba 5d, 62% Sr 4d and 12% in other orbitals. The d shells of Ba and Sr are wide enough to take in part of their neighbours' states, so their shares can be too high. All the states, of both spins, per eV and atom: 0.566 at the Fermi level. Below it they average 1.241 over 0.3 eV and 0.907 over 1.5 eV, and above it 1.622 and 1.775. Averaged over about 0.1 eV, the curve that gives those means has 1.220 at its own Fermi level, so the figures at the Fermi level depend much on how the states are smeared and sampled. Within 1.5 eV of the Fermi level, and averaged over about 0.1 eV, that density is highest (2.06) at +0.40 eV. It is lowest (0.57) at the lower end of that range.", "The remaining notes are on the crystal's structure and ground state.", "The crystal's structure is within 0.1 Å of space group R-3m.", "No moments are counted, by the atomic spheres and the net moment, but the run that gives the ground state's energy is spin-polarised, which the real crystal may not be. Its spin density's absolute value adds up to 0.50 μB per atom. Other results here may be for a state without spin. A rougher run with a net moment of 1 μB held in the primitive cell lay 10.8 meV per atom lower, so a state with moments probably lies lower."]}, "run_times": {"this_property": ["Our DFT code, r²SCAN single point with density of states, 4 runs (5 atoms, 1,440-point k-mesh for the density of states, spin-polarised): from 2.6 min (180 k-points) to 5.1 min (800 k-points) on 16 vCPUs (Intel Xeon), summing to 15 min.", "Of these, the runs added for the analysis of the shells (methods run: r²SCAN) used 2.1 vCPU-hours.", "Of these, the runs added for the analysis of the Fermi level (methods run: r²SCAN) used 2.0 vCPU-hours.", "A calculation may also rest on runs that weren't added for it."]}}